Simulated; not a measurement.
{"material": "Pm-3m ScRh₃(111) on P3₁21 GaPO₄(0001)", "family": "metals on semiconductors and insulators", "design": {"substrate": "GaPO4", "film": "ScRh3", "fit": 1}, "method": "One abrupt interface between two stoichiometric slabs in vacuum, at 0 K, with the film strained to the substrate. Indices are on the axes of each space group's standard setting. Each crystal was relaxed beforehand in r²SCAN+rVV10 in VASP. The learned potential PET-MAD ranked its faces and endings, and with D3 chose the arrangement, and but for magnetic metals and some other magnets set the film's thinning and inner displacements and each slab's far face, which DFT holds as they are. r²SCAN+rVV10 in our DFT code (PAW, 480 eV, dipole correction) relaxed up to 6 Å on each side of the interface, and the same atoms of each slab alone, for up to three pairs of endings. The values are those of the pair with the highest work of separation less the cost of its two cuts, which is the potential's less what the bare slabs gain in DFT. Band edges are those of the unstrained bulk crystals in HSE06, plus any spin–orbit shift from r²SCAN in VASP, lined up by the atoms' potentials in each slab's middle, and followed to the interface along any field there.", "check_against_measurements": {"summary": "The barriers were compared with published measurements on 249 pairs, whatever face was measured and with a pair's two barriers related by its measured gap, and were 0.45 eV off for electrons and 0.53 for holes (root mean square), with the largest misses on wide gaps. Their differences between two substrates under one metal beat predicting none, though for electrons only narrowly without the gaps of over 5 eV, but those between two metals on one substrate didn't: they were 0.44 eV off against 0.38, though 70% of those measured at 0.2 eV or more had the right sign. The works were compared with those of 62 pairs, mostly from liquid drops on ceramics or glass and then raised by 28% (the median by which the solid metals' calculated surface energies exceed their liquids' measured surface tensions), and were 0.76 J/m² too high on average, most of all on nitrides, SiC and diamond, and their differences were worse than predicting none (1.04 against 0.54 J/m²). The dipole is unchecked. Where two metals' barriers were calculated to differ by 0.65 eV or more, the measured difference was typically a third of that, so a ranking of metals is the calculation's, and may not hold in real contacts. The 25 electron barriers that were calculated at 0.6 eV or less, with 1.5 eV or more for holes, were 0.5 eV too low on average. About a fifth of the library was added after this comparison: most of its magnets, ordered alloys and semimetals, every crystal of over 24 atoms, and those with Pr, Nd or a noble gas. Eleven electron barriers with those metals, seven of them Cr's, were then 0.77 eV off, or 0.43 without Cr on BN, which was 2.2 eV too low. Three more were stopped unfinished.", "properties": {"electron barrier": {"bar": "missed, with an error in a change of substrate of 0.63 eV, against a bar of 0.40 and 1.31 for predicting no change", "least_change_taken_as_resolved": "0.65 eV"}, "hole barrier": {"bar": "missed, with an error in a change of substrate of 0.80 eV, against a bar of 0.40 and 1.71 for predicting no change", "least_change_taken_as_resolved": "0.8 eV"}}, "failed": {"a barrier's change between two metals on one substrate": "an error of 0.44 eV, against a bar of 0.40 and 0.38 for predicting no change", "work of separation": "an error in a change of 1.04 J/m², against a bar of 0.45 and 0.54 for predicting no change"}}, "known_limit": "Against measurements of liquid metals on crystals with a gap, this method's works of separation did worse than predicting no change. They are those of ideal, clean faces, and can be many times the measured ones, above all on diamond, SiC and nitrides.", "warnings": ["Nothing tests how far the two crystals would react in time, or whether this interface could be grown. Other faces, endings or oxygen contents can give very different values."], "caution": "Some of these results are doubtful; see the notes after them.", "substrate": {"formula": "GaPO4", "space_group": "P3_121", "lattice_lengths_A": [4.842, 4.842, 11.032], "face": "(0001)", "cells_in_the_ending": 2, "outer_planes_before_relaxing": "Ga, O₂ at 0.6 Å, O₂ at 1.4 Å, P₂ at 1.8 Å", "on_the_relaxed_bare_face": "each element's outermost atom lies at a depth of 0.0 Å for O, 0.5 Å for Ga and 1.3 Å for P", "hse06_gap_eV": 6.71, "r2scan_rvv10_gap_without_spin_orbit_coupling_eV": 5.38, "spin_orbit_coupling_included": true, "bare_ionisation_energy_eV": 9.05, "bare_electron_affinity_eV": 2.34}, "film": {"formula": "ScRh3", "space_group": "Pm-3m", "lattice_lengths_A": [3.891, 3.891, 3.891], "face": "(111)", "cells_in_the_ending": 1, "outer_planes_before_relaxing": "ScRh₃, ScRh₃ at 2.2 Å", "on_the_relaxed_bare_face": "each element's outermost atom lies at a depth of 0.0 Å for Sc and 0.0 Å for Rh", "note": "The lattice lengths are the unstrained crystal's, and the bare levels the strained film's.", "bare_work_function_eV": 4.3}, "fit": "3 cells of ScRh₃(111) on 4 of GaPO₄(0001), with [11-2] along [2-1-10], in 81.2 Å² and 216 atoms; the film is strained by +1.6% and +1.6% in the plane and −0.9% along its normal", "values": {"electron_barrier_eV": 2.5, "hole_barrier_eV": 4.21, "work_of_separation_J_per_m2": 2.1, "shortest_distance_across_A": 2.07, "interface_dipole_eV": -0.54}, "standard_errors": {}, "definitions": {"electron_barrier_eV": "The substrate's conduction edge less the Fermi level.", "hole_barrier_eV": "The Fermi level less the substrate's valence edge.", "work_of_separation_J_per_m2": "The energy to part the interface into two relaxed slabs, with the film still strained.", "shortest_distance_across_A": "The shortest distance between an atom of the substrate and one of the film.", "interface_dipole_eV": "How far joining raises the film's levels against the substrate's, from where a common vacuum level puts them."}, "search": ["the learned potential PET-MAD, with D3's dispersion, relaxed 32 placings, and has a work of separation of 2.14 J/m² for this one", "GaPO₄(0001) is made neutral by a partly filled outer plane, and ends, before relaxing and in 2 cells of its face, in Ga, O₂ at 0.6 Å, O₂ at 1.4 Å, P₂ at 1.8 Å", "ScRh₃ ends, before relaxing and in one cell of its face, in ScRh₃, ScRh₃ at 2.2 Å"], "other_endings": [], "bonding": "shortest distance across 2.07 Å (Sc–O, the film's atom first); contacts within 1.17 times their covalent radii and 0.7 Å of both atoms' shortest: Sc–O 4.9 per nm² at 2.07–2.22 Å, Rh–O 3.7 per nm² at 2.22–2.40 Å, Rh–Ga 6.2 per nm² at 2.38–2.49 Å", "structure": {"cell_A": [[-4.842, 8.387, 0.0], [-4.842, -8.387, 0.0], [0.0, 0.0, 48.0]], "symbols": "Ga O O O O P P O O O O Ga Ga O O O O P P O O O O Ga Ga O O O O P P O O O O Ga Ga O O O O P P O O O O Ga Ga O O O O P P O O O O Ga Ga O O O O P P O O O O Ga Ga O O O O P P O O O O Ga Ga O O O O P P O O O O Ga Ga O O O O P P O O O O Ga Ga O O O O P P O O O O Ga Ga O O O O P P O O O O Ga Ga O O O O P P O O O O Ga Sc Rh Rh Rh Sc Rh Rh Rh Sc Rh Rh Rh Sc Rh Rh Rh Sc Rh Rh Rh Sc Rh Rh Rh Sc Rh Rh Rh Sc Rh Rh Rh Sc Rh Rh Rh Sc Rh Rh Rh Sc Rh Rh Rh Sc Rh Rh Rh Sc Rh Rh Rh Sc Rh Rh Rh Sc Rh Rh Rh Sc Rh Rh Rh Sc Rh Rh Rh Sc Rh Rh Rh", "substrate_atoms": 144, "positions_from_the_learned_potential_A": [[-5.22, 7.28, 8.24], [-3.88, -2.09, 6.97], [-6.32, 2.33, 7.22], [-1.69, -2.37, 8.25], [-4.09, 1.52, 8.34], [-3.26, -2.24, 8.27], [-5.54, 1.68, 8.43], [-1.22, 0.43, 8.91], [-6.32, 0.44, 8.9], [-3.64, -1.32, 9.46], [-6.1, 2.83, 9.53], [-2.67, 0.06, 10.15], [-7.44, -0.01, 10.24], [-3.65, 1.35, 10.92], [-8.47, 1.32, 10.92], [-1.68, -0.56, 11.63], [-6.52, -0.54, 11.72], [-5.94, 6.49, 12.11], [-5.94, -1.89, 12.11], [-4.47, -1.7, 12.5], [-6.89, 2.5, 12.5], [-1.82, -2.49, 13.32], [-4.24, 1.7, 13.32], [-3.52, -2.3, 13.95], [-5.94, 1.9, 13.95], [-1.77, 0.33, 14.58], [-6.62, 0.33, 14.58], [-3.56, -1.17, 15.4], [-5.98, 3.02, 15.4], [-2.66, -0.0, 15.79], [-7.5, -0.0, 15.79], [-3.56, 1.17, 16.18], [-8.4, 1.17, 16.18], [-1.77, -0.33, 16.99], [-6.62, -0.33, 16.99], [-5.94, 6.49, 17.63], [-5.94, -1.9, 17.63], [-4.24, -1.7, 18.26], [-6.67, 2.49, 18.26], [-2.05, -2.5, 19.07], [-4.47, 1.7, 19.07], [-3.51, -2.3, 19.47], [-5.94, 1.89, 19.47], [-1.66, 0.52, 19.86], [-6.5, 0.52, 19.86], [-3.67, -1.37, 20.67], [-6.09, 2.82, 20.67], [-2.65, -0.0, 21.3], [-7.49, -0.0, 21.3], [-3.67, 1.37, 21.94], [-8.51, 1.37, 21.94], [-1.66, -0.52, 22.75], [-6.5, -0.52, 22.75], [-5.92, 6.5, 23.12], [-5.91, -1.89, 23.13], [-4.42, -1.78, 23.54], [-6.93, 2.55, 23.62], [-1.76, -2.48, 24.38], [-4.43, 1.7, 24.32], [-3.49, -2.51, 24.93], [-5.97, 2.23, 25.13], [-1.77, 0.13, 25.57], [-6.79, 0.99, 26.19], [-3.74, -1.27, 26.36], [-5.71, 3.33, 26.61], [-2.75, -0.07, 26.71], [-7.65, -0.13, 26.78], [-3.6, 1.2, 26.79], [-8.22, 0.3, 28.14], [-2.11, -0.44, 28.04], [-6.76, -1.38, 26.94], [-5.21, -1.46, 27.92], [-7.64, 3.09, 8.24], [-1.46, 2.1, 6.97], [-3.89, 6.53, 7.22], [-4.11, -6.56, 8.25], [-6.51, -2.68, 8.34], [-5.68, -6.44, 8.27], [-7.96, -2.51, 8.43], [-3.64, -3.77, 8.91], [-3.9, 4.63, 8.9], [-6.06, -5.52, 9.46], [-8.52, -1.36, 9.53], [-5.1, -4.14, 10.15], [-5.02, 4.18, 10.24], [-6.07, -2.84, 10.92], [-6.05, 5.52, 10.92], [-4.11, -4.75, 11.63], [-4.1, 3.66, 11.72], [-8.36, 2.3, 12.11], [-3.51, 2.3, 12.11], [-2.05, 2.5, 12.5], [-4.47, 6.69, 12.5], [-4.24, -6.69, 13.32], [-6.67, -2.49, 13.32], [-1.1, 1.9, 13.95], [-3.52, 6.09, 13.95], [-4.19, -3.86, 14.58], [-4.19, 4.53, 14.58], [-5.98, -5.37, 15.4], [-8.4, -1.17, 15.4], [-5.08, -4.19, 15.79], [-5.08, 4.19, 15.79], [-5.98, -3.02, 16.18], [-5.98, 5.37, 16.18], [-4.19, -4.53, 16.99], [-4.19, 3.86, 16.99], [-8.36, 2.3, 17.63], [-3.52, 2.3, 17.63], [-1.82, 2.49, 18.26], [-4.24, 6.69, 18.26], [-4.47, -6.69, 19.07], [-6.89, -2.5, 19.07], [-1.09, 1.89, 19.47], [-3.51, 6.09, 19.47], [-4.08, -3.67, 19.86], [-4.08, 4.72, 19.86], [-6.09, -5.56, 20.67], [-8.51, -1.37, 20.67], [-5.07, -4.19, 21.3], [-5.07, 4.19, 21.3], [-6.09, -2.82, 21.94], [-6.09, 5.56, 21.94], [-4.08, -4.72, 22.75], [-4.08, 3.67, 22.75], [-3.53, -6.09, 23.15], [-3.59, 2.28, 23.17], [-2.14, 2.45, 23.68], [-4.43, 6.66, 23.4], [-4.29, -6.7, 24.33], [-6.62, -2.43, 24.37], [-1.12, 1.78, 25.03], [-8.33, -2.09, 24.9], [-3.76, -4.09, 25.84], [-3.93, 4.76, 25.71], [-5.61, -5.64, 26.57], [-8.77, -0.57, 25.85], [-4.6, -4.59, 27.04], [-4.66, 4.42, 27.01], [-5.37, -3.41, 27.67], [-5.25, 5.61, 27.75], [-3.7, -5.2, 28.15], [-3.64, 3.69, 27.95], [-4.47, 1.73, 28.33], [-6.04, 4.38, 41.03], [-8.47, 0.18, 40.95], [-1.2, -1.22, 40.95], [-3.63, 5.78, 40.95], [-4.43, 7.18, 38.79], [-6.84, 3.0, 38.82], [-4.45, 4.38, 38.82], [-2.0, -2.63, 38.82], [-7.66, 1.58, 36.6], [-5.24, 5.78, 36.6], [-2.82, -4.01, 36.6], [-0.4, 0.18, 36.6], [-6.04, 4.38, 34.36], [-8.48, 0.18, 34.37], [-1.19, -1.22, 34.37], [-3.62, 5.78, 34.38], [-4.42, 7.15, 32.15], [-6.9, 2.92, 32.18], [-4.38, 4.42, 32.15], [-1.99, -2.62, 32.12], [-2.77, -1.2, 29.86], [-5.27, 5.7, 29.93], [-2.85, -3.99, 30.04], [-5.36, 3.05, 30.12], [-6.04, -1.21, 41.03], [-3.63, 2.97, 40.95], [-6.04, 1.58, 40.95], [-3.63, 0.19, 40.95], [-4.43, 1.58, 38.79], [-6.84, -2.59, 38.82], [-4.45, -1.21, 38.82], [-6.84, 0.16, 38.82], [-2.82, 4.38, 36.6], [-5.24, 0.18, 36.6], [-7.66, -1.21, 36.6], [-5.24, 2.98, 36.6], [-6.05, -1.2, 34.35], [-3.63, 2.97, 34.37], [-6.03, 1.58, 34.35], [-3.62, 0.18, 34.37], [-4.4, 1.57, 32.15], [-6.87, -2.59, 32.12], [-4.4, -1.25, 32.15], [-6.86, 0.22, 32.09], [-7.71, 1.7, 29.57], [-5.26, 0.08, 29.9], [-7.67, -1.19, 29.98], [-5.21, -2.69, 30.06], [-1.2, 1.58, 41.03], [-3.63, -2.62, 40.95], [-6.04, -4.01, 40.95], [-3.63, -5.4, 40.95], [-4.43, -4.01, 38.79], [-2.0, 0.2, 38.82], [-4.45, -6.81, 38.82], [-2.0, 2.96, 38.82], [-2.82, -1.21, 36.6], [-5.24, -5.41, 36.6], [-2.82, 1.58, 36.6], [-5.24, -2.61, 36.6], [-1.2, 1.59, 34.36], [-3.61, -2.6, 34.39], [-6.05, -4.0, 34.39], [-3.63, -5.41, 34.4], [-4.41, -4.02, 32.25], [-1.99, 0.11, 32.17], [-4.38, -6.84, 32.13], [-2.02, 3.06, 32.15], [-2.84, 4.39, 29.79], [-5.25, -5.38, 30.1], [-2.66, 1.59, 30.09], [-0.38, 0.2, 30.04]], "relaxed_positions_A": [[-5.22, 7.28, 8.24], [-3.88, -2.09, 6.97], [-6.32, 2.33, 7.22], [-1.69, -2.37, 8.25], [-4.09, 1.52, 8.34], [-3.26, -2.24, 8.27], [-5.54, 1.68, 8.43], [-1.22, 0.43, 8.91], [-6.32, 0.44, 8.9], [-3.64, -1.32, 9.46], [-6.1, 2.83, 9.53], [-2.67, 0.06, 10.15], [-7.44, -0.01, 10.24], [-3.65, 1.35, 10.92], [-8.47, 1.32, 10.92], [-1.68, -0.56, 11.63], [-6.52, -0.54, 11.72], [-5.94, 6.49, 12.11], [-5.94, -1.89, 12.11], [-4.47, -1.7, 12.5], [-6.89, 2.5, 12.5], [-1.82, -2.49, 13.32], [-4.24, 1.7, 13.32], [-3.52, -2.3, 13.95], [-5.94, 1.9, 13.95], [-1.77, 0.33, 14.58], [-6.62, 0.33, 14.58], [-3.56, -1.17, 15.4], [-5.98, 3.02, 15.4], [-2.66, 0.0, 15.79], [-7.5, 0.0, 15.79], [-3.56, 1.17, 16.18], [-8.4, 1.17, 16.18], [-1.77, -0.33, 16.99], [-6.62, -0.33, 16.99], [-5.94, 6.49, 17.63], [-5.94, -1.9, 17.63], [-4.24, -1.7, 18.26], [-6.67, 2.49, 18.26], [-2.05, -2.5, 19.07], [-4.47, 1.7, 19.07], [-3.51, -2.3, 19.47], [-5.94, 1.89, 19.47], [-1.66, 0.52, 19.86], [-6.5, 0.52, 19.86], [-3.67, -1.37, 20.67], [-6.09, 2.82, 20.67], [-2.65, 0.0, 21.3], [-7.49, 0.0, 21.3], [-3.67, 1.37, 21.94], [-8.51, 1.37, 21.94], [-1.66, -0.52, 22.75], [-6.5, -0.52, 22.75], [-5.92, 6.5, 23.13], [-5.91, -1.89, 23.14], [-4.42, -1.78, 23.54], [-6.93, 2.53, 23.61], [-1.77, -2.49, 24.37], [-4.46, 1.7, 24.3], [-3.5, -2.5, 24.95], [-5.98, 2.26, 25.16], [-1.77, 0.15, 25.58], [-6.88, 1.12, 26.25], [-3.72, -1.27, 26.36], [-5.75, 3.42, 26.56], [-2.76, -0.06, 26.72], [-7.63, -0.09, 26.78], [-3.65, 1.2, 26.78], [-8.21, 0.24, 28.17], [-2.12, -0.39, 28.05], [-6.68, -1.3, 26.85], [-5.23, -1.43, 27.98], [-7.64, 3.09, 8.24], [-1.46, 2.1, 6.97], [-3.89, 6.53, 7.22], [-4.11, -6.56, 8.25], [-6.51, -2.68, 8.34], [-5.68, -6.44, 8.27], [-7.96, -2.51, 8.43], [-3.64, -3.77, 8.91], [-3.9, 4.63, 8.9], [-6.06, -5.52, 9.46], [-8.52, -1.36, 9.53], [-5.1, -4.14, 10.15], [-5.02, 4.18, 10.24], [-6.07, -2.84, 10.92], [-6.05, 5.52, 10.92], [-4.11, -4.75, 11.63], [-4.1, 3.66, 11.72], [-8.36, 2.3, 12.11], [-3.51, 2.3, 12.11], [-2.05, 2.5, 12.5], [-4.47, 6.69, 12.5], [-4.24, -6.69, 13.32], [-6.67, -2.49, 13.32], [-1.1, 1.9, 13.95], [-3.52, 6.09, 13.95], [-4.19, -3.86, 14.58], [-4.19, 4.53, 14.58], [-5.98, -5.37, 15.4], [-8.4, -1.17, 15.4], [-5.08, -4.19, 15.79], [-5.08, 4.19, 15.79], [-5.98, -3.02, 16.18], [-5.98, 5.37, 16.18], [-4.19, -4.53, 16.99], [-4.19, 3.86, 16.99], [-8.36, 2.3, 17.63], [-3.52, 2.3, 17.63], [-1.82, 2.49, 18.26], [-4.24, 6.69, 18.26], [-4.47, -6.69, 19.07], [-6.89, -2.5, 19.07], [-1.09, 1.89, 19.47], [-3.51, 6.09, 19.47], [-4.08, -3.67, 19.86], [-4.08, 4.72, 19.86], [-6.09, -5.56, 20.67], [-8.51, -1.37, 20.67], [-5.07, -4.19, 21.3], [-5.07, 4.19, 21.3], [-6.09, -2.82, 21.94], [-6.09, 5.56, 21.94], [-4.08, -4.72, 22.75], [-4.08, 3.67, 22.75], [-3.54, -6.1, 23.16], [-3.59, 2.28, 23.18], [-2.15, 2.44, 23.7], [-4.43, 6.66, 23.41], [-4.32, -6.71, 24.31], [-6.64, -2.45, 24.36], [-1.12, 1.78, 25.05], [-8.33, -2.07, 24.92], [-3.78, -4.09, 25.82], [-3.89, 4.77, 25.73], [-5.63, -5.62, 26.57], [-8.75, -0.55, 25.84], [-4.61, -4.58, 27.04], [-4.67, 4.45, 27.01], [-5.37, -3.39, 27.65], [-5.23, 5.64, 27.74], [-3.7, -5.2, 28.13], [-3.68, 3.68, 27.95], [-4.47, 1.67, 28.37], [-6.05, 4.35, 41.04], [-8.48, 0.15, 40.96], [-1.2, -1.24, 40.96], [-3.63, 5.76, 40.96], [-4.44, 7.15, 38.8], [-6.85, 2.97, 38.83], [-4.46, 4.35, 38.83], [-2.01, -2.66, 38.83], [-7.67, 1.56, 36.61], [-5.24, 5.75, 36.61], [-2.82, -4.03, 36.61], [-0.4, 0.16, 36.61], [-6.06, 4.35, 34.38], [-8.48, 0.15, 34.36], [-1.19, -1.23, 34.37], [-3.64, 5.77, 34.37], [-4.42, 7.13, 32.12], [-6.9, 2.88, 32.17], [-4.38, 4.4, 32.17], [-2.0, -2.64, 32.14], [-2.76, -1.2, 29.88], [-5.29, 5.68, 29.95], [-2.86, -4.02, 30.04], [-5.36, 3.03, 30.12], [-6.05, -1.24, 41.04], [-3.63, 2.95, 40.96], [-6.04, 1.56, 40.96], [-3.63, 0.16, 40.96], [-4.44, 1.56, 38.8], [-6.85, -2.62, 38.83], [-4.46, -1.24, 38.83], [-6.85, 0.14, 38.83], [-2.82, 4.35, 36.61], [-5.24, 0.16, 36.61], [-7.67, -1.24, 36.61], [-5.24, 2.96, 36.61], [-6.05, -1.23, 34.35], [-3.64, 2.95, 34.38], [-6.03, 1.55, 34.35], [-3.63, 0.17, 34.36], [-4.4, 1.55, 32.15], [-6.88, -2.64, 32.12], [-4.4, -1.27, 32.15], [-6.88, 0.21, 32.12], [-7.73, 1.7, 29.56], [-5.27, 0.05, 29.94], [-7.68, -1.23, 29.99], [-5.23, -2.75, 30.05], [-1.21, 1.56, 41.04], [-3.63, -2.64, 40.96], [-6.04, -4.04, 40.96], [-3.63, -5.43, 40.96], [-4.44, -4.03, 38.8], [-2.01, 0.18, 38.83], [-4.46, -6.83, 38.83], [-2.01, 2.94, 38.83], [-2.82, -1.24, 36.61], [-5.24, -5.43, 36.61], [-2.82, 1.56, 36.61], [-5.24, -2.64, 36.61], [-1.2, 1.57, 34.39], [-3.63, -2.63, 34.39], [-6.06, -4.03, 34.39], [-3.62, -5.43, 34.39], [-4.4, -4.04, 32.25], [-2.0, 0.1, 32.19], [-4.38, -6.86, 32.15], [-2.02, 3.03, 32.19], [-2.87, 4.36, 29.78], [-5.27, -5.41, 30.13], [-2.67, 1.58, 30.1], [-0.37, 0.18, 30.05]], "largest_force_eV_per_A": 0.069}, "notes_on_the_results": {"warnings": ["GaPO₄'s bare levels, and so the dipole, are those of its partly filled plane, and may be far from a real surface's. So may the line-up, where the crystals hardly bond.", "The joined cell has rearranged, moving an atom of O in GaPO₄ by 1.5 Å, and another search could end elsewhere.", "Alone, the slab of GaPO₄ has rearranged, moving an atom of Ga by 3.5 Å. Its bare levels are that slab's, and the work is measured against it."]}, "run_times": ["structure search with the learned potential PET-MAD and D3 (216 atoms): 765 s on 16 vCPUs (Intel Xeon).", "r²SCAN+rVV10 potentials and edges of a bulk crystal in our DFT code (18 atoms): 11 s on 16 vCPUs (AMD EPYC).", "HSE06 band edges of a bulk crystal in our DFT code (18 atoms): 16 s on 16 vCPUs (AMD EPYC).", "r²SCAN+rVV10 relaxation of a slab in our DFT code, 3 runs (72 to 216 atoms): 58 to 735 s each on 16 vCPUs (AMD EPYC, Intel Xeon).", "r²SCAN+rVV10 single point of a slab in our DFT code (216 atoms): 354 s on 60 vCPUs (Intel Xeon).", "r²SCAN+rVV10 single point of a slab in our DFT code, 2 runs (72 to 144 atoms): 106 to 115 s each on 16 vCPUs (AMD EPYC, Intel Xeon)."]}